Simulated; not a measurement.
{"property": "energy of slip along a plane", "host": "GaAs", "host_structure": "zinc-blende", "slip": "slip by 1/6[1 1 -2] on (1 1 1), in the glide set, beside an intrinsic fault, as in twinning", "series": ["The slip by 1/6[1 1 -2] on (1 1 1), in the glide set, beside an intrinsic fault, as in twinning in zinc-blende crystals", "Slip in zinc-blende GaAs"], "definition": "It's the generalised stacking-fault energy: the excess over the perfect crystal, for each unit of area, as the crystal above a plane slips on that below. Its highest value is the unstable fault energy, and isn't a dislocation's Peierls barrier. On the straight path the atoms and the cell relax only along the normal. No atom relaxes along the vector, and the plane keeps its smallest cell, so a lower route may exist.", "method": "r²SCAN, with plane waves and PAW, in a leaning periodic cell of 14 atoms with no vacuum, and one slip plane in its 23 Å. The learned potential PET-MAD mapped 99 shifts, up to 0.8 Å to either side of the straight path. It found no route over 4% lower, and r²SCAN's top fell by under 2% when it was shaken and freed sideways. The plane waves faded out smoothly about a cutoff of 390 eV, with Gaussian smearing of 0.05 eV, and energies are taken to zero width. It was relaxed on 7×7×2 k-points, and its energy is on 12×12×3. The DFT code's search for lower electronic states ran on each final structure, and included magnetic ones. HSE06, PBEsol and LDA repeated the highest points and the end as single points on r²SCAN's structures, at 300, 300 and 300 eV. The structures were scaled by 0.999 for PBEsol and 0.989 for LDA, which brings the pure host to that functional's own volume. HSE06 took the coarser mesh, and its energies add r²SCAN's change from that to the finer one. There is no spin–orbit coupling, and no vibration or temperature. Neighbours are listed out to 2.99 Å, or to 1.22 times the nearest one's distance if that is more.", "known_errors": "The energy of slip hasn't been checked against measurements. Cells half as long again moved six curves' tops by 0.3% on average. A search on a wider grid, with about four times the points, found no lower unbroken path for any of 20 curves drawn at random.", "geometry_r2SCAN": {"vector_in_the_printed_cells_ang": [2.004, 1.157, 0.0], "its_length_ang": 2.314, "gap_between_the_atomic_planes_ang": 0.818}, "straight_path": {"highest_energy_mJ_per_m2": {"r2SCAN": 1360, "HSE06": 1371, "PBEsol": 1320, "LDA": 1387}, "agreement": "The methods agree on the sign. They span 67, or 5% of their mean size.", "its_share_of_the_vector": 0.5, "steepest_slope_r2SCAN_GPa": 18.65, "curve_r2SCAN": {"share_of_the_vector": [0.0, 0.1, 0.2, 0.3, 0.4, 0.5, 0.6, 0.7, 0.8, 0.9, 1.0], "energy_mJ_per_m2": [53.2, 263, 678, 1053, 1286, 1360, 1282, 1046, 671, 259, 50.9], "restoring_stress_GPa": [0.0, 15.76, 18.27, 13.45, 6.56, -0.09, -6.73, -13.53, -18.19, -15.64, 0.0], "expansion_along_the_normal_ang": [0.03, 0.07, 0.14, 0.2, 0.26, 0.28, 0.25, 0.2, 0.13, 0.06, 0.03], "gap_on_the_mesh_eV": [1.09, 0.78, 0.28, 0.03, 0.01, 0.0, 0.0, 0.05, 0.32, 0.81, 1.1], "shortest_distance_across_the_plane_ang": ["As–Ga 2.46", "As–Ga 2.37", "As–Ga 2.33", "As–Ga 2.31", "As–Ga 2.31", "As–Ga 2.31", "As–Ga 2.31", "As–Ga 2.31", "As–Ga 2.33", "As–Ga 2.37", "As–Ga 2.46"]}, "at_the_highest_point_r2SCAN": {"on_the_coarser_mesh_mJ_per_m2": 1359, "nearest_inequivalent_atoms": [{"element": "As", "height_ang": -3.81, "neighbours_ang": "3 Ga at 2.455, 1 Ga at 2.465", "bader_charge_e": -0.76}, {"element": "Ga", "height_ang": -2.99, "neighbours_ang": "1 As at 2.421, 3 As at 2.455", "bader_charge_e": 0.8}, {"element": "As", "height_ang": -0.57, "neighbours_ang": "2 Ga at 2.309, 1 Ga at 2.421", "bader_charge_e": -0.81}, {"element": "Ga", "height_ang": 0.57, "neighbours_ang": "2 As at 2.309, 1 As at 2.422", "bader_charge_e": 0.76}, {"element": "As", "height_ang": 3.0, "neighbours_ang": "1 Ga at 2.422, 3 Ga at 2.454", "bader_charge_e": -0.76}, {"element": "Ga", "height_ang": 3.81, "neighbours_ang": "1 As at 2.448, 3 As at 2.454", "bader_charge_e": 0.78}], "cell_ang": [[4.008, 0.0, 0.0], [2.004, 3.471, 0.0], [-1.002, -0.578, 23.182]], "atoms_ang": ["Ga 2.004 1.157 0.323", "As 2.004 1.157 2.771", "Ga 4.008 2.314 3.600", "As 4.008 2.314 6.065", "Ga 2.004 1.157 6.883", "As 2.004 1.157 9.305", "Ga 5.010 2.892 10.452", "As 5.010 2.892 12.874", "Ga 1.002 0.578 13.692", "As 1.002 0.578 16.140", "Ga 3.006 1.735 16.963", "As 3.006 1.735 19.411", "Ga 5.010 2.892 20.234", "As 5.010 2.892 22.683"]}}, "energy_at_the_straight_path's_end_mJ_per_m2": {"r2SCAN": 50.9, "HSE06": 43.2, "PBEsol": 46.2, "LDA": 48.5}, "perfect_crystal_r2SCAN": {"space_group": "F-43m (216)", "unstrained_cell_to_which_the_indices_refer": {"a_ang": 5.668, "b_ang": 5.668, "c_ang": 5.668, "alpha": 90.0, "beta": 90.0, "gamma": 90.0}, "bulk_modulus_at_fixed_shape_and_sites_GPa": 72, "unstrained_gap_eV": 0.96, "atoms": [{"element": "Ga", "neighbours_ang": "4 As at 2.454", "bader_charge_e": 0.77}, {"element": "As", "neighbours_ang": "4 Ga at 2.454", "bader_charge_e": -0.77}]}, "run_times": ["r²SCAN relaxation of the perfect crystal, in the DFT code (2 atoms): 9 s on 8 vCPUs (AMD EPYC).", "a search of paths of slip on the learned potential PET-MAD (8 atoms): 23 s on 16 vCPUs (AMD EPYC).", "r²SCAN single points of the perfect crystal, in the DFT code (14 atoms): 69 s on 8 vCPUs (AMD EPYC 9755).", "r²SCAN relaxations and single points along a slip, in the DFT code, 2 runs (14 atoms): 238 to 1,222 s each on 16 vCPUs (AMD EPYC 9755).", "HSE06 single points on r²SCAN's structures, in the DFT code (14 atoms): 505 s on 16 vCPUs (AMD EPYC 9755).", "PBEsol search for the perfect crystal's volume, in the DFT code (2 atoms): 3 s on 8 vCPUs (AMD EPYC).", "PBEsol single points on r²SCAN's structures, in the DFT code (14 atoms): 112 s on 16 vCPUs (AMD EPYC 9755).", "LDA search for the perfect crystal's volume, in the DFT code (2 atoms): 4 s on 8 vCPUs (AMD EPYC).", "LDA single points on r²SCAN's structures, in the DFT code (14 atoms): 94 s on 16 vCPUs (AMD EPYC 9755)."]}